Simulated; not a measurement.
{"material": "amorphous Si₈₆Al₁₄ oxide", "family": "silicate, aluminate and oxynitride glasses", "design": {"Al": 14, "Mg": 0, "Sr": 0, "La": 0, "Y": 0, "Sc": 0, "Ta": 0, "Ti": 0, "nitrogen": 0}, "nominal_atomic_percent": {"Si": 29.35, "Al": 4.78, "O": 65.87}, "method": "One small cell of this glass, which a learned potential quenched from the melt. r²SCAN in the DFT code relaxed the atoms without spin, in a cell whose volume the potential had set, and HSE06 was run on the result. A gap lies between a cell's highest filled and lowest empty levels at Γ, so tail and defect states count. The formation energy is from the elements' crystals and O₂ and N₂ molecules, with no correction. The quench is many orders of magnitude faster than any real melt's, and the glass has no hydrogen or pores, so a deposited film may be denser or lighter. This composition may crystallise or unmix when it is really melted.", "check_against_measurements": "None of these values has been checked against measurements.", "atoms_in_the_cell": {"Al": 4, "O": 54, "Si": 24}, "shows_crystalline_order": false, "formation_energy_ev_per_atom": -2.933, "r2scan_gap_ev": 4.862, "hse06_gap_ev": 5.978, "relaxation": {"converged": true, "steps": 6, "energy_change_ev": -0.091, "largest_force_left_ev_per_angstrom": 0.027}, "structure_from_the_learned_potential": {"cubic_cell_side_angstrom": 10.701, "positions_angstrom": {"Al": [[5.994, 1.186, 3.447], [4.946, 5.5, 9.869], [6.231, 9.245, 3.539], [2.705, 9.019, 6.851]], "O": [[2.916, 3.422, 0.477], [10.607, 9.083, 8.56], [2.206, 2.724, 7.206], [5.649, 10.609, 4.787], [0.472, 3.259, 1.214], [7.881, 9.219, 4.026], [6.104, 10.519, 10.156], [2.003, 9.934, 2.586], [3.72, 3.903, 5.188], [3.842, 9.575, 0.753], [10.583, 0.896, 9.344], [1.818, 5.265, 2.173], [10.121, 3.39, 9.456], [1.64, 7.737, 1.289], [8.478, 7.382, 8.017], [6.321, 4.207, 5.229], [2.188, 2.685, 2.909], [8.753, 5.441, 9.527], [5.084, 2.592, 3.491], [2.115, 9.166, 5.24], [4.431, 9.258, 6.794], [5.162, 6.224, 0.768], [2.177, 7.715, 7.802], [3.992, 1.059, 6.585], [7.985, 5.068, 7.03], [3.345, 5.784, 9.158], [10.511, 9.461, 3.962], [5.494, 7.815, 2.99], [2.306, 5.352, 6.691], [0.167, 5.723, 0.232], [1.099, 3.488, 5.097], [3.51, 1.693, 9.212], [8.702, 3.133, 5.418], [8.154, 9.777, 8.696], [1.358, 0.828, 4.577], [7.406, 6.279, 2.202], [9.132, 1.894, 0.744], [4.633, 1.49, 0.765], [1.992, 10.659, 7.963], [10.143, 6.504, 2.533], [6.253, 6.056, 8.837], [9.175, 0.574, 5.242], [1.467, 9.932, 10.57], [10.19, 2.222, 3.371], [0.662, 5.585, 8.52], [8.547, 5.549, 4.453], [5.072, 5.238, 3.21], [5.149, 3.731, 9.944], [6.316, 0.371, 7.456], [7.662, 1.647, 3.382], [7.995, 1.586, 9.155], [8.88, 4.16, 2.229], [9.301, 9.007, 6.298], [5.838, 10.518, 2.245]], "Si": [[1.355, 9.956, 4.088], [5.75, 6.387, 2.242], [2.259, 9.254, 1.129], [7.763, 5.988, 8.364], [9.754, 2.897, 1.82], [2.381, 3.898, 6.063], [0.773, 6.379, 1.559], [5.154, 10.625, 6.405], [1.124, 2.297, 4.034], [9.446, 1.962, 9.811], [8.816, 1.89, 4.433], [4.111, 2.635, 10.422], [0.79, 10.289, 9.158], [8.752, 5.685, 2.837], [10.303, 5.021, 9.583], [2.176, 6.137, 8.122], [9.138, 8.815, 7.882], [7.086, 0.245, 8.895], [1.939, 3.721, 1.685], [5.086, 10.643, 0.74], [5.036, 3.997, 4.244], [7.865, 4.535, 5.538], [9.17, 9.674, 4.848], [2.926, 1.406, 7.755]]}}, "structure_relaxed_by_dft": {"cubic_cell_side_angstrom": 10.701, "positions_angstrom": {"Al": [[5.993, 1.204, 3.442], [4.944, 5.515, 9.876], [6.243, 9.235, 3.54], [2.761, 8.92, 6.788]], "O": [[2.893, 3.405, 0.444], [10.615, 9.083, 8.566], [2.245, 2.742, 7.232], [5.671, 10.616, 4.792], [0.452, 3.246, 1.205], [7.89, 9.218, 4.037], [6.098, 10.515, 10.159], [1.999, 9.926, 2.572], [3.74, 3.896, 5.198], [3.859, 9.551, 0.772], [10.55, 0.881, 9.407], [1.817, 5.257, 2.14], [10.102, 3.386, 9.468], [1.635, 7.723, 1.277], [8.482, 7.389, 8.004], [6.351, 4.165, 5.178], [2.188, 2.69, 2.883], [8.725, 5.439, 9.514], [5.051, 2.586, 3.476], [2.139, 9.164, 5.208], [4.476, 9.205, 6.757], [5.143, 6.254, 0.771], [2.19, 7.69, 7.794], [3.978, 1.019, 6.579], [7.952, 5.088, 7.023], [3.316, 5.745, 9.183], [10.516, 9.468, 3.957], [5.474, 7.826, 2.997], [2.324, 5.351, 6.692], [0.147, 5.696, 0.228], [1.122, 3.478, 5.108], [3.578, 1.69, 9.199], [8.735, 3.159, 5.437], [8.167, 9.786, 8.703], [1.371, 0.83, 4.554], [7.395, 6.292, 2.209], [9.09, 1.909, 0.764], [4.623, 1.485, 0.781], [1.979, 10.694, 7.983], [10.142, 6.518, 2.531], [6.231, 6.092, 8.823], [9.177, 0.589, 5.241], [1.486, 9.917, 10.565], [10.191, 2.239, 3.379], [0.634, 5.586, 8.501], [8.54, 5.576, 4.458], [5.062, 5.234, 3.199], [5.165, 3.743, 9.994], [6.301, 0.356, 7.472], [7.653, 1.692, 3.415], [7.97, 1.59, 9.177], [8.881, 4.183, 2.245], [9.323, 9.033, 6.304], [5.862, 10.526, 2.244]], "Si": [[1.358, 9.954, 4.073], [5.732, 6.398, 2.244], [2.267, 9.233, 1.122], [7.737, 6.001, 8.36], [9.738, 2.918, 1.827], [2.398, 3.895, 6.076], [0.759, 6.367, 1.547], [5.155, 10.605, 6.407], [1.139, 2.306, 4.024], [9.418, 1.967, 9.835], [8.818, 1.916, 4.453], [4.128, 2.638, 10.426], [0.789, 10.298, 9.162], [8.743, 5.712, 2.849], [10.276, 5.023, 9.572], [2.163, 6.112, 8.136], [9.151, 8.811, 7.887], [7.085, 0.236, 8.901], [1.928, 3.717, 1.652], [5.086, 10.64, 0.742], [5.04, 3.998, 4.234], [7.87, 4.551, 5.533], [9.18, 9.691, 4.852], [2.94, 1.399, 7.762]]}}, "run_times": ["a learned potential's quench at 7 K/ps in LAMMPS, 4 melts to a run, 4 runs (399 to 401 atoms): 5,359 to 5,476 s each on 4 vCPUs (AMD EPYC).", "a learned potential's quench of 6 small cells in LAMMPS (79 atoms): 321 s on 4 vCPUs (AMD EPYC).", "r²SCAN relaxation, 6 runs (79 to 82 atoms): 33 to 102 s each on 16 vCPUs (Intel Xeon).", "r²SCAN single point, 6 runs (79 to 82 atoms): 6 to 10 s each on 16 vCPUs (AMD EPYC).", "HSE06 single point, 6 runs (79 to 82 atoms): 14 to 22 s each on 16 vCPUs (AMD EPYC, Intel Xeon)."]}